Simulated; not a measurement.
{"formula": "Zr2V12P7", "space_group": "P-6", "property": "magnetic ground state among collinear orders", "method": {"name": "r²SCAN", "program": "dft", "known_error": "On metals of V to Ni other than oxides and halides in our tests, it told rightly whether a magnet has a net moment or is an antiferromagnet in 82 of 96, made strong magnets' net moments 14% too large on average, and gave moments to 13 of 22 that have no magnetic order. Its competing phases and elements may have used any of our builds. Put on one zero, their energies agreed within 0.13 meV per atom in nine of ten, but about one magnetic run in fifty ended in another state."}, "notes": ["The moments are spins alone, and a site's is that within a sphere whose radius is about 0.4 of its atom's shortest bond.", "A label such as V1 counts that element's sites, in the structure's order.", "Moments that are too large can reverse the polarisation's sign, as they do in iron.", "In our tests r²SCAN made most magnetic metals' net moments too large, a few by over half. A weak moment can be several times too large, and even a large one may not be real."], "caution": "Some of these results are doubtful; see the notes after them.", "structure": {"cell": {"a": 9.94, "c": 3.291}, "sites": [["Zr", "1a", 0, 0, 0], ["Zr", "1d", "1/3", "2/3", 0.5], ["V", "3j", 0.102, 0.3811, 0], ["V", "3j", 0.3899, 0.2237, 0], ["V", "3k", 0.0551, 0.7647, 0.5], ["V", "3k", 0.5364, 0.1232, 0.5], ["P", "1e", "2/3", "1/3", 0], ["P", "3j", 0.0843, 0.6089, 0], ["P", "3k", 0.2386, 0.0421, 0.5]], "relaxed_in": "r²SCAN", "starting_structure": "a guess, made by putting other elements into another crystal's structure, and relaxing or resizing it with learned potentials"}, "values": {"magnetic_order": "ferrimagnetic", "kind_of_order_is_decided_in_this_method": false, "net_moment_μB_per_formula_unit": 0.66, "magnetisation_T": 0.027, "site_moments_μB": {"V1": 0.37, "V2": 0.37, "V3": -0.22, "V4": -0.4}, "spin_polarisation_at_fermi_level_percent": -4, "list_of_orders": [{"order": "the ground state's order (spins opposed in all of the V1–V3 pairs at 2.54 Å)", "energy_meV_per_magnetic_atom": -0.4}, {"order": "no moments", "energy_meV_per_magnetic_atom": 0}]}, "ground_state": {"method": "r²SCAN", "program": "dft", "energy_above_hull_meV_per_atom": 0}, "notes_on_the_results": {"notes": ["By their coarse meshes of k-points, the list's energies can be several meV off.", "The polarisation is averaged over about 0.1 eV, and is negative since it favours the minority spin.", "The magnetic order is undecided, since the lowest states are too close to rank with confidence. One of them has no moments, and the values are for another. Spins are opposed in all of the V1–V3 pairs at 2.54 Å and in all of the V2–V3 pairs at 2.55 Å. DFT often gives a metal weak moments that the real one lacks, so this one's may not be real.", "This is the lowest state found from 81 collinear starts. The list's distances and energies, per V, are from rougher runs with fewer k-points, on the structure relaxed from parallel spins. With the two compared states relaxed and with the full k-points, this state lies 0.8 meV per V below the state without moments."]}}